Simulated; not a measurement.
{"property": "how strain changes a point defect's energies", "host": "β-Ga2O3", "formula": "Ga2O3", "defect": "C on a site of O paired with F on a site of O", "symbol": "C_O–F_O", "method": "Plane-wave PAW DFT, in a supercell of 170 sites with one k-point away from Γ, Gaussian smearing of 0.01 eV and no symmetry, at 0 K and without vibrations, dispersion or spin–orbit coupling. Each charge starts from its own lowest site, structure and spin, which a search of many sites, rebonded shapes and random moves had found in r²SCAN and HSE06, without strain and with an older build. HSE06 relaxed the atoms to 0.005 eV/Å without strain, and to 0.01 at each strain of the series. DD-r²SCAN and r²SCAN each moved the atoms again, without strain. Each method has its own lattice and elastic constants, and its cutoff's middle is 510 eV in HSE06, 570 eV in DD-r²SCAN and 570 eV in r²SCAN. DD-r²SCAN is a dielectric-dependent global hybrid on r²SCAN, whose 26.5% of exact exchange is the inverse of r²SCAN's optical permittivity. G₀W₀ gives only the slope of the host's gap, on r²SCAN's orbitals and lattice and among 4×2×2 k-points, and warned that its gap or screening isn't converged. Each relaxed cell was searched for lower electronic states. A strained one starts from the unstrained structure and magnetic order, so another form may come lower under strain. Dipoles come from the stress less the perfect supercell's, averaged over the defect's own symmetry. Charged formation energies have Kumagai and Oba's correction, with r²SCAN's static permittivity and its slope in the strain. Their dipoles take the band edge's own slope, in place of the program's estimated offset.", "known_error": "Against measurements, and as a share of their mean size, HSE06 missed the volumes of 12 dopants in Si, Ge, GaAs and diamond by 20% on average, the pressure shifts of 16 levels in Si, Ge, GaAs and InP by 19%, and the traceless dipoles of 6 defects in Si and diamond by 26%, with every clear sign right. Most of those levels' shifts are largely the band's own. No other host was checked, and so no oxide or nitride.", "definitions": "Strain and stress are positive in tension. The conventional cell's a lies along x and its b in the plane of x and y, and tensors are listed as xx, yy, zz, yz, xz and xy. The elastic dipole is minus the formation energy's slope in the strain, with the atoms' chemical potentials fixed. The relaxation volume is that energy's slope in the pressure, where 1 Å³ is 6.24 meV/GPa. It's the crystal's change of volume at a fixed number of sites. An atom's listed neighbours are only its nearest, and may leave out bonds that are over about a tenth longer. A charged defect's values depend on where its electrons go, and have the Fermi level tied to the valence band's top unless they name the conduction band. Where a strain splits either edge, dipoles and slopes take its mean, while the series takes the highest valence state and the lowest conduction one. Under biaxial strain the crystal is a film on the named plane with a free face, and under uniaxial stress a bar along the named direction with free sides, both by linear elasticity. The values hold only for the printed form and its copies under the host's symmetry. Any form on an unlike site or along an unlike bond wasn't strained, though it can lie close in energy and have slopes of the other sign.", "notes": ["By the search it can also take the charge +3, +5 and +6, at which it wasn't strained."], "host_crystal": {"space_group": "C2/m", "a_b_c_Å": {"HSE06": [12.279, 3.042, 5.808], "DD-r²SCAN": [12.163, 3.017, 5.77], "r²SCAN": [12.256, 3.04, 5.809]}, "β_in_HSE06_degrees": 103.8, "volume_per_atom_Å3": {"HSE06": 10.53, "DD-r²SCAN": 10.28, "r²SCAN": 10.51}, "bulk_modulus_GPa": {"HSE06": 181, "DD-r²SCAN": 197, "r²SCAN": 181}, "elastic_constants_in_HSE06_GPa": {"C11": 246, "C12": 127, "C13": 135, "C15": -19, "C22": 357, "C23": 81, "C25": 14, "C33": 358, "C35": 8, "C44": 52, "C46": 18, "C55": 76, "C66": 99}, "band_gap_eV": {"HSE06": 4.19, "DD-r²SCAN": 5.74, "r²SCAN": 3.02}, "gap_under_pressure_meV_per_GPa": {"HSE06": 46.3, "DD-r²SCAN": 44.7, "r²SCAN": 45.0, "G₀W₀": 53.8}, "dipole_to_add_per_unit_charge_for_the_conduction_band_in_HSE06_eV": [8.4, 7.8, 9.0, 0.0, -0.6, 0.0]}, "states": [{"charge": 1, "net_spin_μB": 0, "structure_in_HSE06": {"point_group_within_0.1_Å": "1", "in_words": "One F has 1 Ga at 1.91 Å and 2 Ga at 2.17 to 2.28 Å, and lies 0.15 Å from a site of O, which in the perfect crystal has 3 neighbours at a mean 1.91 Å. One C has 1 O at 1.57 Å and 3 Ga at 1.94 to 1.96 Å, and lies 0.60 Å from a site of O, which in the perfect crystal has 3 neighbours at a mean 1.87 Å. The host's other largest moves are O by 0.64 Å.", "nearest_atoms_Å": ["C -1.17 0.79 0.78", "F 1.15 -0.79 -0.78", "O -1.50 0.79 2.31", "Ga 0.60 -0.74 -2.60", "Ga -2.08 -0.72 -0.04", "Ga -2.09 2.31 -0.03", "Ga 0.77 0.97 0.62", "Ga 0.75 -2.39 0.63"]}, "Bader_charges_and_volumes_in_HSE06": "F -0.81 e and 12.4 Å³; C -0.81 e and 11.3 Å³; the perfect host's Ga +2.01 e and 7.7 Å³; the perfect host's O -1.34 e and 12.4 Å³", "elastic_dipole_eV": {"HSE06": [12.0, 14.0, -2.8, -0.4, 0.6, -0.1], "DD-r²SCAN": [12.7, 14.5, -3.1, -0.4, 0.9, -0.1], "r²SCAN": [11.4, 13.4, -3.1, -0.4, 0.7, -0.1]}, "relaxation_volume_Å3": {"HSE06": 7.6, "DD-r²SCAN": 7.3, "r²SCAN": 7.2}, "relaxation_volume_with_the_Fermi_level_at_the_conduction_band_Å3": {"HSE06": 15.0, "DD-r²SCAN": 14.5, "r²SCAN": 14.4}, "slopes_of_the_formation_energy": {"meV_per_%_of_biaxial_strain": {"(0 0 1)": {"HSE06": -278, "DD-r²SCAN": -293, "r²SCAN": -268}}, "meV_per_%_of_strain_under_uniaxial_stress": {"[1 0 0]": {"HSE06": -89, "DD-r²SCAN": -98, "r²SCAN": -87}}}}, {"charge": -1, "net_spin_μB": 0, "structure_in_HSE06": {"point_group_within_0.1_Å": "m", "in_words": "One C has 4 Ga at 1.90 to 1.94 Å, and lies on a site of O, which in the perfect crystal has 4 neighbours at a mean 2.01 Å. One F has 1 Ga at 1.83 Å, and lies 0.37 Å from a site of O, which in the perfect crystal has 3 neighbours at a mean 1.91 Å.", "nearest_atoms_Å": ["C 0.32 0.00 -1.38", "F -0.30 0.00 1.39", "Ga 0.40 0.01 3.08", "Ga 1.67 0.00 -2.71", "Ga 0.27 1.60 -0.29", "Ga 0.27 -1.59 -0.28", "Ga -1.42 0.00 -2.25"]}, "Bader_charges_and_volumes_in_HSE06": "C -1.60 e and 13.4 Å³; F -0.81 e and 12.8 Å³", "elastic_dipole_eV": {"HSE06": [14.7, 14.9, 11.8, 0.0, 0.3, 0.0], "DD-r²SCAN": [15.4, 15.7, 12.3, 0.0, 0.4, 0.0], "r²SCAN": [14.6, 14.4, 11.1, 0.0, 0.5, 0.0]}, "relaxation_volume_Å3": {"HSE06": 12.4, "DD-r²SCAN": 11.9, "r²SCAN": 12.1}, "relaxation_volume_with_the_Fermi_level_at_the_conduction_band_Å3": {"HSE06": 5.0, "DD-r²SCAN": 4.7, "r²SCAN": 4.9}, "slopes_of_the_formation_energy": {"meV_per_%_of_biaxial_strain": {"(0 0 1)": {"HSE06": -224, "DD-r²SCAN": -234, "r²SCAN": -222}}, "meV_per_%_of_strain_under_uniaxial_stress": {"[1 0 0]": {"HSE06": -67, "DD-r²SCAN": -70, "r²SCAN": -70}}}}], "levels": [{"transition": "(+1/-1)", "notes": ["These charges' lowest forms are different centres, on unlike sites, along unlike axes or with their parts exchanged. So this level and its shifts hold only if the defect can move from one to the other."], "above_the_valence_band_eV": {"HSE06": 3.14, "DD-r²SCAN": 3.88, "r²SCAN": 2.24}, "growth_of_its_distance_from_the_valence_band_meV_per_GPa": {"HSE06": 15, "DD-r²SCAN": 14, "r²SCAN": 15}, "growth_of_its_distance_from_the_conduction_band_meV_per_GPa": {"HSE06": 31, "DD-r²SCAN": 30, "r²SCAN": 30}}], "agreement_of_the_methods": "Each of the defect's volumes and slopes has 3 methods. Of the 10 that aren't close to zero, they agree on every sign, and their range is a median 5% of the largest size. They agree on the order of the charges' volumes.", "series_in_HSE06": {"hydrostatic_pressure": {"volume_change_%": [-1.5, 0.0, 1.5], "pressure_GPa": [2.8, 0.0, -2.63], "band_gap_eV": [4.316, 4.19, 4.065], "charge_+1": {"change_in_formation_energy_meV": [128, 0, -129], "the_same_at_the_conduction_band_meV": [254, 0, -254], "mean_distance_from_F_to_its_1_nearest_Ga_Å": [1.902, 1.905, 1.907], "mean_distance_from_C_to_its_1_nearest_O_Å": [1.576, 1.575, 1.575]}, "charge_-1": {"change_in_formation_energy_meV": [210, 0, -211], "mean_distance_from_C_to_its_4_nearest_Ga_Å": [1.918, 1.929, 1.939], "mean_distance_from_F_to_its_1_nearest_Ga_Å": [1.828, 1.83, 1.832]}, "(+1/-1)_between_different_centres_above_the_valence_band_eV": [3.176, 3.135, 3.094]}, "biaxial_strain_on_(0 0 1)": {"strain_%": [-2.0, -1.0, 0.0, 1.0, 2.0], "stress_GPa": [-7.17, -3.62, 0.0, 3.62, 7.17], "volume_change_per_unit_strain": 1.39, "band_gap_eV": [4.386, 4.293, 4.19, 4.038, 3.861], "rise_of_the_valence_top_beyond_its_mean_slope_meV": [-2, -1, 0, 41, 98], "charge_+1": {"change_in_formation_energy_meV": [571, 281, 0, -237, -459], "the_same_at_the_conduction_band_meV": [767, 384, 0, -389, -789], "mean_distance_from_F_to_its_1_nearest_Ga_Å": [1.911, 1.909, 1.905, 1.9, 1.895], "mean_distance_from_C_to_its_1_nearest_O_Å": [1.585, 1.58, 1.575, 1.57, 1.564]}, "charge_-1": {"change_in_formation_energy_meV": [455, 227, 0, -266, -550], "mean_distance_from_C_to_its_4_nearest_Ga_Å": [1.909, 1.918, 1.929, 1.939, 1.95], "mean_distance_from_F_to_its_1_nearest_Ga_Å": [1.833, 1.832, 1.83, 1.828, 1.826]}, "(+1/-1)_between_different_centres_above_the_valence_band_eV": [3.077, 3.108, 3.135, 3.12, 3.09]}, "uniaxial_stress_along_[1 0 0]": {"strain_%": [-1.0, 0.0, 1.0], "stress_GPa": [-1.6, 0.0, 1.59], "volume_change_per_unit_strain": 0.39, "band_gap_eV": [4.221, 4.19, 4.157], "charge_+1": {"change_in_formation_energy_meV": [92, 0, -86], "the_same_at_the_conduction_band_meV": [123, 0, -119], "mean_distance_from_F_to_its_1_nearest_Ga_Å": [1.901, 1.905, 1.909], "mean_distance_from_C_to_its_1_nearest_O_Å": [1.579, 1.575, 1.572]}, "charge_-1": {"change_in_formation_energy_meV": [68, 0, -70], "mean_distance_from_C_to_its_4_nearest_Ga_Å": [1.927, 1.929, 1.93], "mean_distance_from_F_to_its_1_nearest_Ga_Å": [1.83, 1.83, 1.83]}, "(+1/-1)_between_different_centres_above_the_valence_band_eV": [3.123, 3.135, 3.143]}}, "run_times": ["HSE06 relaxation and search for lower states of the perfect supercell, in the DFT code (170 atoms): 29 s on one H200.", "HSE06 relaxation and search for lower states, in the DFT code, 2 runs (170 atoms): 28 to 31 s each on one H200.", "HSE06 relaxations and searches for lower states under strain of the perfect supercell, in the DFT code, 2 runs (170 atoms): 53 to 57 s each on one H200.", "HSE06 relaxations and searches for lower states under strain of the perfect supercell, in the DFT code (170 atoms): 91 s on one H100.", "HSE06 relaxations and searches for lower states under strain, in the DFT code, 2 runs (170 atoms): 176 to 228 s each on one H200.", "DD-r²SCAN relaxation and search for lower states of the perfect supercell, in the DFT code (170 atoms): 42 s on one H200.", "DD-r²SCAN relaxation and search for lower states, in the DFT code, 2 runs (170 atoms): 38 s each on one H200.", "r²SCAN relaxation and search for lower states of the perfect supercell, in the DFT code (170 atoms): 139 s on 8 vCPUs (AMD EPYC).", "r²SCAN relaxation and search for lower states, in the DFT code, 2 runs (170 atoms): 154 to 320 s each on 8 vCPUs (AMD EPYC, Intel Xeon)."]}